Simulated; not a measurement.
{"reaction": "Pt(CH3)3Cp + NH2 → Pt(CH2)(CH3)2Cp + NH3", "what": "Abstraction in the gas: NH2 takes H from C.", "abbreviations": {"Cp": "cyclopentadienyl, C5H5"}, "about": "One reaction of two uncharged molecules in the gas. The first is a precursor for atomic layer or chemical vapour deposition, a fragment of one or the product of its earlier exchanges, and the other a co-reactant, etchant, by-product or radical that it may meet. Such reactions run where doses overlap, and are only analogues of those on a surface. The reaction was listed by rule, so the same pair may react faster in another way, and its molecules may never have been made. Each is taken as a monomer, though some, such as BH3 and many of Al's, dimerise. Formulas show which atoms are joined, and no multiple bonds.", "method": {"program": "PySCF 2.15.1, in Gaussian basis sets with density fitting. Elements beyond Kr have scalar-relativistic core potentials, and lighter ones no relativity.", "search": "The learned potential OrbMol-v2 searched each molecule's shapes, conformers and spins. It sought the path from random guesses with the bonds half made, and by drawing the free molecules together, and followed each saddle down on both sides. Isomers of one complex are taken to interconvert freely.", "structures": "The lowest few forms of each molecule and the lowest path's saddles were relaxed in ωB97X-D3(BJ), in def2-TZVP with def2-SVP on C and H. So were that path's intermediates, and the reactants' complex and the deepest one where the potential binds them by over 34 kJ/mol, in one whole spin. That functional also gave the harmonic vibrations (by finite differences), the dipoles, the Mayer bond orders and the Hirshfeld charges, whose free atoms are spherical, spin-restricted Hartree–Fock ones.", "energies": "Single points on those structures in def2-TZVPD, with no counterpoise correction. ωB97M-V is the main method, and each molecule has the spin that is lowest in it. Open shells are unrestricted, and so is a singlet saddle, pair's complex or molecule with a partly filled d shell, where ωB97X-D3(BJ) finds that lower. Those states were tested for stability only in that functional, from which the others start. The d⁰ molecules of Cr, Ru and Os were tested too, unless a doubt says otherwise, but are taken as open shells only where all four functionals prefer that by 8 kJ/mol or more, since exact exchange favours it. Other singlet molecules are restricted and untested. r²SCAN has no exact exchange, and usually puts barriers too low. Spin–orbit coupling is left out, but for the levels of free O, OH and halogen atoms, which are from separate first-order PBE0 runs in our DFT code.", "thermal_terms": "Ideal gases at 1 bar, of rigid rotors with unscaled harmonic vibrations, each in one conformer. The entropy of modes under about 100 cm⁻¹ is damped by Grimme's formula. All the methods share these terms.", "rates": "Transition-state theory from the free reactants over each saddle, with Eckart's tunnelling. That is in series with their meeting, as hard spheres 5 Å across, and with the products' parting, by detailed balance with such a meeting (or for a single product, with its falling apart at kT/h). They're forward rates, in the limit of high pressure, with any complex in a steady state. An error of 10 kJ/mol changes one eightfold at 300 °C. The shared entropies' error can be tenfold too, and isn't in the spread."}, "known_errors": ["Against measurements on small molecules, ωB97M-V missed three of our five marks. Its reaction enthalpies are off by 7 kJ/mol on average (8%) in 27 cases with no transition metal, which passed, and by 20 (24%) in 14 with one, which missed. Its 16 rates of abstraction are off threefold on average, which passed. Its 12 other rates are off twentyfold, and their changes between like cases by 106%, which missed. The worst are its only two of transition metals: Ti(NMe2)4 with NH3 is ten million times too slow, for no known reason, and Fe(CO)4 with H2, which changes spin, 20,000 times too fast. Its 20 activation energies are off by 7 kJ/mol (42%), which missed. In that order CCSD(T), which lacks that Ti case, is off by 6%, 16%, elevenfold, eightfold and 21%. Four more cases have no calculated rate. Nearly all the rates are of silanes and germanes, and none is of Mo, W, Ru, Rh or Ir, nor of an exchange between centres, a silylation, an addition to an oxo or a transfer of O.", "In 47 random cases with a rate, most of them small, a separate search from other random starts gave one over ten times higher in 1 (2%), by 300,000 times, and over ten times lower in 2.", "DFT refines only the potential's lowest saddle for a stage, unless that fails. "], "molecules": {"Pt(CH3)3Cp": {"spin": "singlet", "reacting_bonds": ["C–H 1.10 Å, order 0.94"], "charges_e": ["Pt +0.49", "C -0.22"], "dipole_D": 1.34, "symmetry_number": 1}, "NH2": {"spin": "doublet", "dipole_D": 1.95, "symmetry_number": 2}, "Pt(CH2)(CH3)2Cp": {"spin": "doublet", "charges_e": ["Pt +0.50"], "dipole_D": 1.63, "symmetry_number": 1}, "NH3": {"spin": "singlet", "reacting_bonds": ["N–H 1.01 Å, order 1.00"], "charges_e": ["N -0.33"], "dipole_D": 1.7, "symmetry_number": 3}}, "reaction_enthalpy_at_298_K_kJ_mol": {"ωB97M-V": -29.3, "PW6B95-D3(BJ)": -30.3, "PBE0-D3(BJ)": -32.1, "r²SCAN-D4": -34.7, "range": "5.4 kJ/mol, 17% of their mean size", "signs": "agree"}, "of_which_zero_point_kJ_mol": 3.1, "reaction_entropy_at_298_K_J_mol_K": 5.0, "ωB97M-V_reaction_free_energy_at_1_bar_kJ_mol": {"100 °C": -31.4, "200 °C": -32.4, "300 °C": -33.5, "400 °C": -34.6}, "paths": [{"whole_spin": "doublet", "tries": 224, "path": "The lowest found. A lower one may exist.", "stages": [{"saddle_between": "the reactants' complex and the products' complex, by descents on the potential, whose saddle is like this one", "imaginary_mode_cm-1": "1719i", "enthalpy_over_the_free_reactants_at_298_K_kJ_mol": {"ωB97M-V": 22.7, "PW6B95-D3(BJ)": 14.1, "PBE0-D3(BJ)": 6.2, "r²SCAN-D4": 0.1, "range": "22.6 kJ/mol, 210% of their mean size", "signs": "too near zero to tell"}, "of_which_zero_point_kJ_mol": -1.5, "entropy_at_298_K_J_mol_K": -145.6, "parting": ["C–H 1.28 Å, order 0.62"], "forming": ["N–H 1.33 Å, order 0.47"], "charge_on_the_first_reactants_atoms_e": 0.09, "spin_on_them": 0.46, "structure_Å": "Pt 0.00 0.00 0.00; C 0.67 0.82 1.72; H 1.77 0.89 1.83; H 0.26 0.01 2.62; H 0.18 1.77 1.97; C 1.04 1.49 -0.95; H 1.94 1.79 -0.40; H 1.33 1.15 -1.95; H 0.39 2.38 -1.05; C 1.77 -1.04 -0.05; H 1.78 -1.79 0.76; H 2.64 -0.38 0.09; H 1.87 -1.55 -1.02; C -1.52 -1.74 0.10; H -1.26 -2.71 0.53; C -2.08 -0.64 0.79; H -2.28 -0.61 1.87; C -2.27 0.44 -0.13; H -2.70 1.41 0.09; C -1.84 -0.03 -1.42; H -1.85 0.55 -2.34; C -1.36 -1.36 -1.28; H -0.98 -1.99 -2.08; N -0.06 -0.88 3.56; H 0.57 -1.62 3.25; H 0.42 -0.46 4.36"}], "lowest_complexes_found": [{"what": "the reactants' complex", "enthalpy_over_the_free_reactants_at_298_K_kJ_mol": {"ωB97M-V": -9.1, "PW6B95-D3(BJ)": -8.9, "PBE0-D3(BJ)": -8.6, "r²SCAN-D4": -7.6, "range": "1.5 kJ/mol, 18% of their mean size", "signs": "agree"}, "entropy_at_298_K_J_mol_K": -114.6, "parting": ["C–H 1.10 Å, order 0.95"], "forming": ["N–H 2.98 Å, order 0.00"], "charge_on_the_first_reactants_atoms_e": 0.01, "spin_on_them": 0.01}]}], "rates": {"°C": [100, 200, 300, 400], "log10_rate_constant_cm3_per_molecule_and_s": {"ωB97M-V": [-16.4, -15.9, -15.5, -15.1], "PW6B95-D3(BJ)": [-15.3, -15.0, -14.7, -14.5], "PBE0-D3(BJ)": [-14.4, -14.2, -14.1, -13.9], "r²SCAN-D4": [-13.8, -13.7, -13.6, -13.5], "range": [2.6, 2.2, 1.9, 1.6]}, "ωB97M-V_log10_chance_per_collision": [-7.2, -6.7, -6.3, -6.0], "ωB97M-V_limited_at_300_°C_by": "a saddle", "ωB97M-V_tunnelling_factor_at_the_highest_saddle": [6.6, 3.2, 2.2, 1.8]}, "run_times": ["search over shapes, conformers and spins, with the learned potential OrbMol-v2, 4 runs (3 to 23 atoms): 9 to 211 s each on 4 vCPUs (AMD EPYC).", "ωB97X-D3(BJ) relaxations and vibrations, and single points in four functionals, in PySCF, 2 runs (22 to 23 atoms): 1,538 to 5,127 s each on 8 vCPUs (AMD EPYC).", "ωB97X-D3(BJ) relaxations and vibrations, and single points in four functionals, in PySCF, 2 runs (3 to 4 atoms): 12 to 16 s each on 4 vCPUs (AMD EPYC).", "search for a reaction's path, with the learned potential OrbMol-v2, 2 runs (26 atoms): 1,036 to 1,123 s each on 16 vCPUs (AMD EPYC).", "ωB97X-D3(BJ) saddle search and vibrations, and single points in four functionals, in PySCF (26 atoms): 4,694 s on 8 vCPUs (AMD EPYC).", "ωB97X-D3(BJ) relaxation of a complex, its vibrations, and single points in four functionals, in PySCF (26 atoms): 5,733 s on 8 vCPUs (AMD EPYC)."]}